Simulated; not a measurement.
{"series": "Local modes of Si_Hf–W_Hf(+2) across hosts", "what_changes": "the host", "about": "These values are gathered from the members' own records, and the series may have further members that aren't given here. A pair of members is compared in the methods that have both. The methods disagree on it if two put it in opposite orders, each by more than any stated margin, and it's otherwise too close to tell if one is within that margin. Signs are counted likewise. A percentage is null where the mean size is within the margin. Agreement between methods doesn't show that they're right.", "quantities": [{"quantity": "the harmonic wavenumber of the highest local vibrational mode of the defect's light atoms and their neighbours, in cm⁻¹", "methods_and_checks": ["Plane-wave PAW DFT in VASP, by finite displacements, in cells of 64 to 224 sites. Each method relaxes the defect itself, on one fixed lattice. A mode counts as local only outside the host's phonon bands, so a defect with none may still vibrate faster than one whose mode lies in a gap between them. Another method's value is for the mode that is highest in r²SCAN, though it may not be that method's own highest. It's r²SCAN's value times their ratio, which may be from a smaller cell or fewer k-points. A small v is a vacancy. For modes of heavier atoms, r²SCAN passed a check against 45 measured lines in semiconductors, with none in an oxide. It found no mode for one. Its harmonic values of the rest were 2.0% off on average and 9% at worst, and its changes between defects in one host were 8% off, with the right sign in 269 of the 270 that were over 3%. HSE06 was about 2% off, and PBEsol and RPBE 3 to 4% too low."], "members": [{"member": "Hf₀.₅Zr₀.₅O₂ in hafnia's polar orthorhombic form, with Hf and Zr in alternate (001) planes", "note": "In r²SCAN it lies 13% above the host's phonon bands. The light atom with the largest share is Si (24%), which is nearest to O at 1.65 Å and O at 1.67 Å.", "r²SCAN": 887.0, "HSE06": 893.0, "PBEsol": 855.0, "RPBE": 855.0}, {"member": "monoclinic HfO₂", "note": "In r²SCAN it lies 16% above the host's phonon bands. The light atom with the largest share is Si (19%), which is nearest to O at 1.64 Å and O at 1.66 Å.", "r²SCAN": 951.0, "HSE06": 952.0, "PBEsol": 921.0, "RPBE": 936.0}], "agreement": {"margin": 10.0, "all methods": {"on_each_member's_sign": {"agree": 2, "disagree": 0}, "on_each_pair's_order": {"agree": 1, "disagree": 0}}, "HSE06 against r²SCAN": {"on_each_member's_sign": {"agree": 2, "disagree": 0}, "on_each_pair's_order": {"agree": 1, "disagree": 0}, "mean_difference": 3.5, "mean_absolute_difference_as_percent_of_the_mean_size": 0.4, "mean_absolute_difference_in_changes_between_members_as_percent_of_their_mean_size": 7.8}, "PBEsol against r²SCAN": {"on_each_member's_sign": {"agree": 2, "disagree": 0}, "on_each_pair's_order": {"agree": 1, "disagree": 0}, "mean_difference": -31.0, "mean_absolute_difference_as_percent_of_the_mean_size": 3.4, "mean_absolute_difference_in_changes_between_members_as_percent_of_their_mean_size": 3.1}, "RPBE against r²SCAN": {"on_each_member's_sign": {"agree": 2, "disagree": 0}, "on_each_pair's_order": {"agree": 1, "disagree": 0}, "mean_difference": -23.5, "mean_absolute_difference_as_percent_of_the_mean_size": 2.6, "mean_absolute_difference_in_changes_between_members_as_percent_of_their_mean_size": 26.6}}}]}